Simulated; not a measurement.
{"formula": "Cs2(AsF6)F2", "space_group": "C2/m", "property": "effective masses", "method": {"name": "r²SCAN without spin–orbit coupling or phonons, as the bare bands' conductivity masses, averaged over each edge's carriers at 300 K", "program": "The DFT code and BoltzTraP2 26.3.1"}, "notes": ["A carrier's mass is the harmonic mean over directions.", "The distance to the next band is the least at one k-point, among the states within 0.1 eV of the edge.", "A density-of-states mass is that of one band with both spins which would hold as many carriers.", "The moments are held in their order, which a real crystal may have lost at 300 K. Another order, even of nearly the same energy, can halve or double a heavy mass.", "Values are capped at 50 mₑ. A heavier mass is only rough, and the interpolation's noise can make it far too light.", "Coordinates of k are in the reciprocal axes of the conventional cell.", "The remaining notes are on the crystal's structure and ground state.", "Where the moments lie on non-metals, the gap in r²SCAN can be far narrower than a hybrid functional's.", "r²SCAN can choose the wrong magnetic order, or give one to a crystal that really has none."], "caution": "Some of these results are doubtful; see the notes after them.", "values": {"electron_mass_mₑ": "over 50", "electron_masses_by_direction_mₑ": {"along c": "over 50", "normal to the bc plane": "over 50", "along b": "over 50"}, "electron_density_of_states_mass_mₑ": 20, "effective_density_of_conduction_states_at_300_K_per_cm3": 2.2e+21, "conduction_bottom_at": "zone-boundary point k = (0.5, 0.5, 0)", "distance_to_the_next_conduction_band_of_its_spin_eV": 2.94, "distance_to_the_conduction_bottom_of_the_other_spin_eV": 2.94, "hole_mass_mₑ": "over 50", "hole_masses_by_direction_mₑ": {"along c": "over 50", "along b": "over 50", "normal to the bc plane": "over 50"}, "hole_density_of_states_mass_mₑ": 23, "effective_density_of_valence_states_at_300_K_per_cm3": 2.7e+21, "valence_top_at": "Γ", "distance_to_the_next_valence_band_of_its_spin_eV": 0.14, "distance_to_the_valence_top_of_the_other_spin_eV": 0.39}, "structure": {"cell": {"a": 11.879, "b": 8.474, "c": 5.292, "beta": 112.93}, "sites": [["Cs", "4i", 0.3221, 0, 0.7124], ["As", "2a", 0, 0, 0], ["F", "4i", 0.0833, 0, 0.7952], ["F", "4i", 0.4357, 0, 0.3129], ["F", "8j", 0.0967, 0.1453, 0.2065]], "relaxed_in": "r²SCAN", "starting_structure": "a guess, made by putting other elements into a known structure and scaling its cell"}, "ground_state": {"method": "r²SCAN", "program": "dft", "energy_above_hull_meV_per_atom": 47, "magnetic_order": "ferromagnetic", "kind_of_order_is_decided_in_this_method": false}, "notes_on_the_results": {"notes": ["Electrons, whose edge lies at the zone-boundary point k = (0.5, 0.5, 0): 57 mₑ along c, 4600 normal to the bc plane and 25000 along b, with a harmonic mean of 170. Their density-of-states mass, that of one band with both spins which would hold as many carriers as all their valleys do, is 19.8 mₑ. At the edge's own wavevector, the next band of its spin lies 3.33 eV higher. Among the states within 0.1 eV of the edge, that vertical distance falls to about 2.94 eV. The other spin's edge lies about 2.94 eV higher.", "The valence band comes within 0.02 eV of its top at the zone-boundary point k = (0.5, 0.5, 0) too.", "Holes, whose edge lies at Γ: 110 mₑ along c, 10000 along b and 59000 normal to the bc plane, with a harmonic mean of 320. Their band comes within 0.02 eV of that edge at the zone-boundary point k = (0.5, 0.5, 0), where the gap counts as direct. Their density-of-states mass, that of one band with both spins which would hold as many carriers as all their valleys do, is 22.5 mₑ. At the edge's own wavevector, the next band of its spin lies 0.15 eV lower. Among the states within 0.1 eV of the edge, that vertical distance falls to about 0.14 eV. The other spin's edge lies about 0.39 eV lower.", "HSE06 puts the conduction bottom at zone-boundary point k = (1, 0, 0), so the electrons' masses may differ from these.", "HSE06 puts the valence top at zone-boundary point k = (1, 0, 0), so the holes' masses may differ from these.", "The gap of these bands, 2.44 eV, is well under HSE06's, 4.39, so their edges may be other states than the real ones, or have other shapes.", "The remaining notes are on the crystal's structure and ground state.", "The magnetic order is undecided, since the lowest states are too close to rank with confidence."], "on_the_method": {"known_error": "We have no test on magnets or on bands as narrow as its electrons' and holes', whose masses depend strongly on the functional, and whose real carriers often hop as small polarons."}}, "run_times": {"this_property": ["r²SCAN single point with band energies, 5 runs (11 atoms, 192 k-points, spin-polarised): from 13 s (bands at 1 k-point) to 45 s (bands at 320 k-points) on 16 vCPUs (Intel Xeon), summing to 2.3 min.", "BoltzTraP2, band interpolation and Boltzmann transport (11 atoms, 5 bands, 66 irreducible k-points): 5 s on 4 vCPUs (AMD EPYC).", "Together these used 37 vCPU-minutes."]}}